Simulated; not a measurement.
{"formula": "AgTeOF3", "space_group": "P4_2/n", "property": "effective masses", "method": {"name": "r²SCAN without spin–orbit coupling or phonons, as the bare bands' conductivity masses, averaged over each edge's carriers at 300 K", "program": "The DFT code and BoltzTraP2 26.3.1"}, "notes": ["A carrier's mass is the harmonic mean over directions.", "The distance to the next band is the least at one k-point, among the states within 0.1 eV of the edge.", "Spin–orbit coupling on its heavy atoms can change the masses markedly.", "The remaining notes are on the crystal's structure and ground state.", "r²SCAN puts Cu's and Ag's filled d levels too high, so such a compound's gap is typically 1 to 2 eV too narrow, and can close."], "caution": "Some of these results are doubtful; see the notes after them.", "structure": {"origin_choice": 2, "cell": {"a": 9.898, "c": 7.254}, "sites": [["Ag", "2a", 0.25, 0.25, 0.25], ["Ag", "2b", 0.25, 0.25, 0.75], ["Ag", "4c", 0, 0, 0], ["Te", "8g", 0.0942, 0.6224, 0.0432], ["O", "8g", 0.0043, 0.0319, 0.6649], ["F", "8g", 0.0103, 0.2345, 0.3761], ["F", "8g", 0.0779, 0.2516, 0.9795], ["F", "8g", 0.1105, 0.6892, 0.3061]], "relaxed_in": "r²SCAN", "starting_structure": "a guess, made by putting other elements into another crystal's structure, and relaxing or resizing it with learned potentials"}, "values": {"electron_mass_mₑ": 3.8, "electron_masses_by_direction_mₑ": {"in the ab plane": 4.8, "along c": 2.7}, "electron_density_of_states_mass_mₑ": 8.7, "effective_density_of_conduction_states_at_300_K_per_cm3": 6.4e+20, "conduction_bottom_at": "A", "distance_to_the_next_conduction_band_eV": 0.0, "hole_mass_mₑ": 2.1, "hole_masses_by_direction_mₑ": {"in the ab plane": 22, "along c": 0.75}, "hole_density_of_states_mass_mₑ": 4.5, "effective_density_of_valence_states_at_300_K_per_cm3": 2.4e+20, "valence_top_at": "A", "distance_to_the_next_valence_band_eV": 0.0}, "ground_state": {"method": "r²SCAN", "program": "dft", "energy_above_hull_meV_per_atom": 0, "magnetic_order": "none"}, "notes_on_the_results": {"on_the_method": {"known_error": "We have no test on bands as narrow as its electrons', whose masses depend strongly on the functional, and whose real carriers often hop as small polarons, while in our tests the holes' masses of nine semiconductors were 13% off HSE06's."}}, "run_times": {"this_property": ["r²SCAN single point with band energies, 5 runs (48 atoms, 16 k-points): from 28 s (bands at 15 k-points) to 4.8 min (bands at 320 k-points) on 16 vCPUs (Intel Xeon), summing to 14 min.", "r²SCAN single point with band energies (48 atoms, 16 k-points, bands at 1 k-point): 36 s on 4 vCPUs (Intel Xeon).", "BoltzTraP2, band interpolation and Boltzmann transport (48 atoms, 8 bands, 343 irreducible k-points): 3 s on 4 vCPUs (Intel Xeon).", "Together these used 3.7 vCPU-hours."]}}